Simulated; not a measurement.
{"material": "Pnnm CaBr₂(100) on P2₁/c Ba₃As₁₄(011)", "family": "junctions of semiconductors and insulators", "design": {"substrate": "Ba3As14", "film": "CaBr2", "fit": 1}, "method": "One abrupt interface between two stoichiometric slabs in vacuum, at 0 K, with the film strained to the substrate. Indices are on the axes of each space group's standard setting. Each crystal was relaxed beforehand in r²SCAN+rVV10 in VASP. The learned potential PET-MAD ranked its faces and endings, and with D3 chose the arrangement, and but for magnetic metals and some other magnets set the film's thinning and inner displacements and each slab's far face, which DFT holds as they are. r²SCAN+rVV10 in our DFT code (PAW, 480 eV, dipole correction) relaxed up to 6 Å on each side of the interface, and the same atoms of each slab alone, for up to three pairs of endings. The values are those of the pair with the highest work of separation less the cost of its two cuts, which is the potential's less what the bare slabs gain in DFT. Band edges are those of the unstrained bulk crystals in HSE06, plus any spin–orbit shift from r²SCAN in VASP, lined up by the atoms' potentials in each slab's middle, and followed to the interface along any field there.", "check_against_measurements": {"summary": "The valence offsets were compared with published measurements on 103 pairs, whatever face was measured, and the conduction offsets on 40, many of them derived from measured gaps. They were 0.91 and 0.93 eV off (root mean square). Half of the valence offsets were within 0.38 eV, but 19 missed by over 1 eV, and the worst by 3.9 eV. Sorted afterwards, those with a face that is said to be made neutral by a partly filled plane, or with a warning of a field, did no better than predicting no change, and those with a gap of over 6 eV were about 1.2 eV off. The work and the dipole are unchecked. About a fifth of the library was added after this comparison: most of its magnets, ordered alloys and semimetals, every crystal of over 24 atoms, and those with Pr, Nd or a noble gas.", "properties": {"valence offset": {"bar": "missed, with a mean error in a change of 0.92 eV, against a bar of 0.35 and 1.76 for predicting no change", "least_change_taken_as_resolved": "0.95 eV"}, "conduction offset": {"bar": "missed, with a mean error in a change of 0.70 eV, against a bar of 0.35 and 1.42 for predicting no change", "least_change_taken_as_resolved": "0.95 eV"}}}, "warnings": ["Only those faces of Ba₃As₁₄ that have small cells were tried, so it may have one of lower energy.", "Nothing tests how far the two crystals would react in time, or whether this interface could be grown. Other faces, endings or oxygen contents can give very different values."], "caution": "Some of these results are doubtful; see the notes after them.", "substrate": {"formula": "Ba3As14", "space_group": "P2_1/c", "lattice_lengths_A": [6.878, 13.681, 12.175], "face": "(011)", "cells_in_the_ending": 1, "outer_planes_before_relaxing": "As, BaAs at 1.3 Å, As at 1.7 Å, As at 2.1 Å (the cut goes through a plane of As₃, and leaves it partly filled, with As)", "on_the_relaxed_bare_face": "each element's outermost atom lies at a depth of 0.0 Å for As and 1.7 Å for Ba", "hse06_gap_eV": 1.76, "r2scan_rvv10_gap_without_spin_orbit_coupling_eV": 1.4, "spin_orbit_coupling_included": true, "bare_ionisation_energy_eV": 5.03, "bare_electron_affinity_eV": 3.27}, "film": {"formula": "CaBr2", "space_group": "Pnnm", "lattice_lengths_A": [6.596, 6.896, 4.333], "face": "(100)", "cells_in_the_ending": 1, "outer_planes_before_relaxing": "Br, Ca at 1.5 Å, Br at 3.0 Å", "on_the_relaxed_bare_face": "each element's outermost atom lies at a depth of 0.0 Å for Br and 1.8 Å for Ca", "note": "The lattice lengths are the unstrained crystal's, and the bare levels the strained film's.", "hse06_gap_eV": 5.89, "r2scan_rvv10_gap_without_spin_orbit_coupling_eV": 5.06, "spin_orbit_coupling_included": true, "bare_ionisation_energy_eV": 8.6, "bare_electron_affinity_eV": 2.71}, "fit": "4 cells of CaBr₂(100) on 1 of Ba₃As₁₄(011), with [010] along [100], in 116.8 Å² and 174 atoms; the film is strained by −0.3% and −2.0% in the plane and +1.0% along its normal", "values": {"valence_offset_eV": -2.58, "conduction_offset_eV": 1.55, "work_of_separation_J_per_m2": 0.31, "shortest_distance_across_A": 3.13, "interface_dipole_eV": 0.99, "alignment": "straddling (type I), with the lower conduction edge in Ba₃As₁₄ and the higher valence edge in Ba₃As₁₄"}, "standard_errors": {}, "definitions": {"valence_offset_eV": "The film's valence edge less the substrate's.", "conduction_offset_eV": "The film's conduction edge less the substrate's.", "work_of_separation_J_per_m2": "The energy to part the interface into two relaxed slabs, with the film still strained.", "shortest_distance_across_A": "The shortest distance between an atom of the substrate and one of the film.", "interface_dipole_eV": "How far joining raises the film's levels against the substrate's, from where a common vacuum level puts them."}, "search": ["the learned potential PET-MAD, with D3's dispersion, relaxed 32 placings, and has a work of separation of 0.31 J/m² for this one", "Ba₃As₁₄ ends, before relaxing and in one cell of its face, in As, BaAs at 1.3 Å, As at 1.7 Å, As at 2.1 Å (the cut goes through a plane of As₃, and leaves it partly filled, with As)", "CaBr₂ ends, before relaxing and in one cell of its face, in Br, Ca at 1.5 Å, Br at 3.0 Å"], "other_endings": [], "bonding": "shortest distance across 3.13 Å (Ca–As, the film's atom first); contacts within 1.17 times their covalent radii and 0.7 Å of both atoms' shortest: Ca–As 2.6 per nm² at 3.13–3.23 Å, Br–Ba 2.6 per nm² at 3.35–3.48 Å", "structure": {"cell_A": [[6.878, 0.0, 0.0], [-0.032, 16.986, 0.0], [0.0, 0.0, 60.48]], "symbols": "As As Ba As As As As As As Ba As As As As As As Ba Ba As As As As As As Ba As As As As As As As Ba As As Ba As As As As As As As Ba As As As As As As Ba Ba As As As As As As Ba As As As As As As As Ba As As Ba As As As As As As As Ba As As As As As As Ba Ba As As As As As As Ba As As As As As As Ba As As Br Ca Br Br Ca Br Br Ca Br Br Ca Br Br Ca Br Br Ca Br Br Ca Br Br Ca Br Br Ca Br Br Ca Br Br Ca Br Br Ca Br Br Ca Br Br Ca Br Br Ca Br Br Ca Br Br Ca Br Br Ca Br Br Ca Br Br Ca Br Br Ca Br Br Ca Br Br Ca Br Br Ca Br", "substrate_atoms": 102, "positions_from_the_learned_potential_A": [[0.94, 2.5, 6.85], [6.22, 3.96, 7.75], [5.63, 0.56, 8.54], [2.52, 2.47, 8.67], [2.82, 4.84, 9.16], [4.04, 14.01, 9.45], [0.55, 5.48, 9.28], [6.31, 14.52, 9.96], [2.71, 15.9, 10.36], [4.67, 7.22, 10.62], [1.05, 1.83, 10.53], [6.26, 3.52, 10.28], [2.14, 9.66, 10.8], [4.32, 0.29, 11.52], [2.91, 13.7, 11.61], [5.96, 15.64, 12.12], [0.04, 12.0, 12.13], [3.44, 3.44, 12.2], [0.78, 8.17, 12.17], [3.75, 10.27, 12.45], [2.49, 6.64, 12.94], [4.5, 14.1, 13.34], [0.34, 3.55, 13.8], [5.64, 5.34, 13.85], [2.04, 16.48, 13.88], [4.06, 8.2, 13.9], [0.4, 9.34, 14.27], [6.09, 1.53, 14.65], [2.63, 10.1, 14.7], [0.81, 13.6, 14.99], [3.85, 2.16, 15.24], [4.25, 4.53, 15.69], [1.29, 6.47, 15.95], [6.15, 15.04, 16.15], [0.64, 2.86, 16.22], [5.49, 11.43, 16.41], [2.54, 13.37, 16.68], [2.93, 15.74, 17.12], [5.97, 4.3, 17.37], [4.15, 7.8, 17.66], [0.69, 16.37, 17.72], [6.39, 8.56, 18.09], [2.72, 9.7, 18.46], [4.74, 1.42, 18.48], [1.14, 12.56, 18.51], [6.44, 14.35, 18.57], [2.22, 3.76, 18.93], [4.27, 11.23, 19.5], [3.02, 7.59, 19.85], [5.99, 9.69, 20.22], [6.85, 5.97, 20.24], [3.39, 14.46, 20.24], [0.82, 2.24, 20.25], [3.8, 4.34, 20.63], [2.55, 0.7, 20.97], [4.59, 8.18, 21.54], [0.34, 14.57, 21.9], [5.64, 16.36, 21.96], [2.07, 10.52, 21.99], [4.09, 2.24, 22.01], [0.43, 3.37, 22.38], [6.09, 12.55, 22.75], [2.67, 4.13, 22.81], [0.84, 7.63, 23.1], [3.85, 13.18, 23.35], [4.25, 15.55, 23.8], [1.32, 0.5, 24.06], [6.18, 9.08, 24.26], [0.64, 13.88, 24.32], [5.53, 5.47, 24.52], [2.57, 7.4, 24.78], [2.96, 9.77, 25.23], [5.97, 15.32, 25.48], [4.18, 1.83, 25.77], [0.73, 10.41, 25.83], [6.42, 2.59, 26.2], [2.75, 3.73, 26.57], [4.74, 12.44, 26.59], [1.17, 6.59, 26.62], [6.47, 8.38, 26.68], [2.24, 14.82, 26.99], [4.3, 5.28, 27.58], [3.08, 1.67, 28.01], [6.05, 3.76, 28.31], [6.79, 16.95, 28.33], [3.38, 8.5, 28.28], [0.82, 13.32, 28.29], [3.86, 15.29, 28.67], [2.49, 11.72, 28.94], [4.71, 2.24, 29.66], [0.42, 8.41, 30.04], [5.8, 10.25, 29.79], [2.27, 4.59, 30.18], [4.1, 13.16, 30.0], [0.51, 14.48, 30.44], [6.02, 6.51, 31.01], [2.78, 15.07, 30.86], [3.8, 7.34, 31.42], [4.26, 9.72, 31.56], [1.26, 11.5, 32.01], [0.49, 7.91, 32.51], [5.79, 9.48, 33.4], [0.24, 15.66, 53.63], [0.68, 0.8, 51.87], [1.68, 15.66, 50.17], [5.07, 0.8, 50.38], [4.12, 15.66, 48.65], [3.0, 0.8, 47.1], [6.41, 15.65, 46.83], [0.74, 0.8, 45.3], [1.88, 15.68, 43.76], [5.34, 0.82, 43.5], [4.15, 15.67, 41.97], [3.0, 0.8, 40.43], [6.41, 15.65, 40.17], [0.72, 0.79, 38.68], [1.66, 15.66, 36.93], [5.21, 0.77, 37.0], [4.05, 15.62, 35.43], [3.72, 0.69, 33.57], [0.26, 2.92, 53.63], [0.67, 5.04, 51.87], [1.7, 2.92, 50.17], [5.06, 5.04, 50.38], [4.14, 2.92, 48.65], [3.0, 5.04, 47.1], [6.44, 2.91, 46.83], [0.73, 5.05, 45.3], [1.9, 2.94, 43.76], [5.34, 5.07, 43.5], [4.17, 2.93, 41.97], [3.0, 5.04, 40.43], [6.44, 2.91, 40.17], [0.64, 5.06, 38.56], [1.74, 2.87, 37.0], [5.5, 5.12, 36.25], [4.04, 2.84, 35.35], [2.81, 4.63, 33.51], [0.25, 7.16, 53.63], [0.66, 9.29, 51.87], [1.69, 7.17, 50.17], [5.06, 9.29, 50.38], [4.14, 7.17, 48.65], [2.99, 9.29, 47.1], [6.43, 7.16, 46.83], [0.72, 9.29, 45.3], [1.89, 7.18, 43.76], [5.33, 9.31, 43.5], [4.16, 7.18, 41.97], [2.99, 9.29, 40.43], [6.43, 7.16, 40.17], [0.77, 9.22, 38.59], [1.99, 7.04, 37.05], [5.26, 8.95, 37.04], [3.98, 7.24, 34.7], [2.37, 9.62, 34.51], [0.24, 11.41, 53.63], [0.65, 13.54, 51.87], [1.69, 11.41, 50.17], [5.05, 13.54, 50.38], [4.13, 11.41, 48.65], [2.98, 13.53, 47.1], [6.42, 11.4, 46.83], [0.71, 13.54, 45.3], [1.89, 11.43, 43.76], [5.32, 13.56, 43.5], [4.15, 11.42, 41.97], [2.98, 13.53, 40.43], [6.42, 11.4, 40.17], [0.71, 13.55, 38.75], [1.95, 11.52, 37.29], [5.32, 13.58, 36.99], [4.35, 11.22, 35.69], [3.49, 13.27, 33.85]], "relaxed_positions_A": [[0.94, 2.5, 6.85], [6.22, 3.96, 7.75], [5.63, 0.56, 8.54], [2.52, 2.47, 8.67], [2.82, 4.84, 9.16], [4.04, 14.01, 9.45], [0.55, 5.48, 9.28], [6.31, 14.52, 9.96], [2.71, 15.9, 10.36], [4.67, 7.22, 10.62], [1.05, 1.83, 10.53], [6.26, 3.52, 10.28], [2.14, 9.66, 10.8], [4.32, 0.29, 11.52], [2.91, 13.7, 11.61], [5.96, 15.64, 12.12], [0.04, 12.0, 12.13], [3.44, 3.44, 12.2], [0.78, 8.17, 12.17], [3.75, 10.27, 12.45], [2.49, 6.64, 12.94], [4.5, 14.1, 13.34], [0.34, 3.55, 13.8], [5.64, 5.34, 13.85], [2.04, 16.48, 13.88], [4.06, 8.2, 13.9], [0.4, 9.34, 14.27], [6.09, 1.53, 14.65], [2.63, 10.1, 14.7], [0.81, 13.6, 14.99], [3.85, 2.16, 15.24], [4.25, 4.53, 15.69], [1.29, 6.47, 15.95], [6.15, 15.04, 16.15], [0.64, 2.86, 16.22], [5.49, 11.43, 16.41], [2.54, 13.37, 16.68], [2.93, 15.74, 17.12], [5.97, 4.3, 17.37], [4.15, 7.8, 17.66], [0.69, 16.37, 17.72], [6.39, 8.56, 18.09], [2.72, 9.7, 18.46], [4.74, 1.42, 18.48], [1.14, 12.56, 18.51], [6.44, 14.35, 18.57], [2.22, 3.76, 18.93], [4.27, 11.23, 19.5], [3.02, 7.59, 19.85], [5.99, 9.69, 20.22], [6.85, 5.97, 20.24], [3.39, 14.46, 20.24], [0.82, 2.24, 20.25], [3.8, 4.34, 20.63], [2.55, 0.7, 20.97], [4.59, 8.18, 21.54], [0.34, 14.57, 21.9], [5.64, 16.36, 21.96], [2.07, 10.52, 21.99], [4.09, 2.24, 22.01], [0.43, 3.37, 22.38], [6.09, 12.55, 22.75], [2.67, 4.13, 22.81], [0.84, 7.63, 23.1], [3.85, 13.18, 23.35], [4.25, 15.55, 23.8], [1.32, 0.5, 24.06], [6.18, 9.08, 24.26], [0.64, 13.88, 24.32], [5.53, 5.47, 24.52], [2.57, 7.4, 24.78], [2.96, 9.77, 25.23], [5.97, 15.32, 25.48], [4.18, 1.83, 25.77], [0.73, 10.41, 25.83], [6.42, 2.59, 26.2], [2.75, 3.73, 26.57], [4.74, 12.44, 26.59], [1.17, 6.59, 26.62], [6.47, 8.38, 26.68], [2.21, 14.79, 26.99], [4.29, 5.3, 27.57], [3.1, 1.67, 28.02], [6.04, 3.78, 28.29], [6.78, 16.91, 28.33], [3.37, 8.51, 28.29], [0.79, 13.3, 28.31], [3.8, 15.31, 28.69], [2.49, 11.71, 28.96], [4.72, 2.29, 29.67], [0.37, 8.35, 30.07], [5.81, 10.25, 29.81], [2.18, 4.65, 30.08], [4.07, 13.17, 30.02], [0.46, 14.43, 30.44], [5.96, 6.49, 31.05], [2.72, 15.08, 30.88], [3.74, 7.34, 31.43], [4.26, 9.71, 31.58], [1.25, 11.5, 32.0], [0.46, 7.89, 32.55], [5.75, 9.46, 33.44], [0.24, 15.66, 53.64], [0.68, 0.8, 51.88], [1.68, 15.67, 50.18], [5.07, 0.8, 50.39], [4.12, 15.66, 48.66], [3.0, 0.8, 47.11], [6.41, 15.65, 46.84], [0.73, 0.8, 45.31], [1.88, 15.68, 43.78], [5.34, 0.83, 43.51], [4.14, 15.68, 41.98], [3.0, 0.8, 40.44], [6.41, 15.65, 40.18], [0.72, 0.79, 38.68], [1.75, 15.67, 37.01], [5.25, 0.78, 36.97], [4.08, 15.62, 35.41], [3.71, 0.69, 33.56], [0.26, 2.92, 53.64], [0.67, 5.05, 51.88], [1.7, 2.93, 50.18], [5.06, 5.05, 50.39], [4.14, 2.92, 48.66], [2.99, 5.05, 47.11], [6.44, 2.91, 46.84], [0.73, 5.05, 45.31], [1.9, 2.94, 43.78], [5.33, 5.07, 43.51], [4.17, 2.94, 41.98], [2.99, 5.05, 40.44], [6.44, 2.91, 40.18], [0.62, 5.07, 38.55], [1.8, 2.88, 37.05], [5.51, 5.13, 36.23], [4.05, 2.86, 35.33], [2.76, 4.62, 33.52], [0.25, 7.17, 53.64], [0.66, 9.29, 51.88], [1.69, 7.17, 50.18], [5.05, 9.3, 50.39], [4.13, 7.17, 48.66], [2.99, 9.29, 47.11], [6.43, 7.16, 46.84], [0.72, 9.3, 45.31], [1.89, 7.19, 43.78], [5.33, 9.32, 43.51], [4.16, 7.18, 41.98], [2.99, 9.29, 40.44], [6.43, 7.16, 40.18], [0.78, 9.23, 38.58], [2.02, 7.03, 37.09], [5.27, 8.96, 37.05], [3.93, 7.23, 34.66], [2.29, 9.62, 34.57], [0.24, 11.42, 53.64], [0.65, 13.54, 51.88], [1.68, 11.42, 50.18], [5.05, 13.54, 50.39], [4.13, 11.42, 48.66], [2.98, 13.54, 47.11], [6.42, 11.41, 46.84], [0.71, 13.54, 45.31], [1.88, 11.43, 43.78], [5.32, 13.57, 43.51], [4.15, 11.43, 41.98], [2.98, 13.54, 40.44], [6.42, 11.41, 40.18], [0.72, 13.55, 38.75], [2.07, 11.53, 37.4], [5.45, 13.56, 36.87], [4.35, 11.2, 35.63], [3.39, 13.29, 33.89]], "largest_force_eV_per_A": 0.034}, "notes_on_the_results": {"warnings": ["Ba₃As₁₄'s bare levels, and so the dipole, are those of its partly filled plane, and may be far from a real surface's. So may the line-up, where the crystals hardly bond."]}, "run_times": ["structure search with the learned potential PET-MAD and D3 (174 atoms): 296 s on 16 vCPUs (AMD EPYC).", "r²SCAN+rVV10 potentials and edges of a bulk crystal in our DFT code, 2 runs (6 to 34 atoms): 4 to 16 s each on 16 vCPUs (AMD EPYC).", "HSE06 band edges of a bulk crystal in our DFT code (34 atoms): 66 s on 60 vCPUs (Intel Xeon).", "HSE06 band edges of a bulk crystal in our DFT code (6 atoms): 7 s on 16 vCPUs (AMD EPYC).", "r²SCAN+rVV10 relaxation of a slab in our DFT code, 3 runs (72 to 174 atoms): 77 to 728 s each on 16 vCPUs (AMD EPYC, Intel Xeon).", "r²SCAN+rVV10 single point of a slab in our DFT code, 3 runs (72 to 174 atoms): 102 to 493 s each on 16 vCPUs (Intel Xeon)."]}